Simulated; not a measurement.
{"formula": "Cs2PaSe3", "space_group": "C2/m", "property": "Bader charges", "method": {"name": "r²SCAN+rVV10, with Bader's analysis of the density", "program": "our DFT code", "known_error": "In our tests on over 100 crystals, our DFT code's and VASP's mean charges of an element differed by 0.01 e in the median, and by about 0.3 e at most, in perchlorates, where our DFT code's match a calculation with all the electrons."}, "notes": ["A Bader charge is not an oxidation state: in a salt it's usually smaller, and in an alloy it also counts how the atoms share the space.", "Our own script averages the atoms' charges, and gives any maximum of the density on a bond between two like atoms of a non-metal or metalloid to those atoms.", "The values leave out spin–orbit coupling.", "The remaining notes are on the crystal's structure and ground state.", "Few compounds of Pa have been made, so a missing competing phase is likelier than usual.", "A partly filled 5f shell has several states in r²SCAN, and a calculation can end in one that is up to 0.1 eV per atom above the lowest, with another gap and another ranking of the magnetic orders.", "r²SCAN puts the filled 5f levels of protactinium too high and the empty ones too low, so the real gap may be much wider than r²SCAN's.", "With spin–orbit coupling a gap in r²SCAN+rVV10 is usually too narrow, so it needn't be nearer the real one than the gap without.", "r²SCAN+rVV10 can choose the wrong magnetic order, or give one to a crystal that really has none."], "caution": "The crystal's structure or ground state is in some doubt; see the notes after the results.", "values": {"mean_charges_e": {"Cs": 0.77, "Pa": 2.12, "Se": -1.22}, "mean_basin_volumes_Å3": {"Cs": 38.8, "Pa": 22.5, "Se": 39.6}}, "structure": {"cell": {"a": 7.839, "b": 13.499, "c": 8.709, "beta": 107.58}, "sites": [["Cs", "2a", 0, 0, 0], ["Cs", "2d", 0, 0.5, 0.5], ["Cs", "4g", 0, 0.3527, 0], ["Pa", "4h", 0, 0.1682, 0.5], ["Se", "4i", 0.1763, 0, 0.6899], ["Se", "8j", 0.2363, 0.1955, 0.3015]], "relaxed_in": "r²SCAN+rVV10", "starting_structure": "a guess, made by putting other elements into another crystal's structure, and relaxing or resizing it with learned potentials"}, "ground_state": {"method": "r²SCAN+rVV10", "program": "our DFT code", "energy_above_hull_meV_per_atom": 0, "magnetic_order": "antiferromagnetic"}, "notes_on_the_results": {"notes": ["The remaining notes are on the crystal's structure and ground state.", "The ground state's moments on protactinium are the spins alone, without the orbital moments that spin–orbit coupling brings. The real moments on protactinium, and their order, may be quite different, or they may vanish."]}, "run_times": {"this_property": ["Our DFT code, r²SCAN+rVV10 single point with Bader charges (12 atoms, 100 k-points, spin-polarised): 2.9 min on 16 vCPUs (Intel Xeon)."]}}